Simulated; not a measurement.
{"formula": "Y5ZnBi2", "space_group": "Pnma", "property": "magnetic ground state among collinear orders", "method": {"name": "r²SCAN+rVV10", "program": "dft", "known_error": "On metals with no moment on V to Ni or in an f shell in our tests, it told rightly whether a magnet has a net moment or is an antiferromagnet in 4 of 7, gave moments to 7 of 18 that have no magnetic order, and made weak magnets' moments several times too large. Its competing phases and elements may have used any of our builds. Put on one zero, their energies agreed within 0.13 meV per atom in nine of ten, but about one magnetic run in fifty ended in another state."}, "notes": ["The moments are spins alone, and a site's is that within a sphere whose radius is about 0.4 of its atom's shortest bond.", "A label such as Y3 counts that element's sites, in the structure's order.", "The values with spin–orbit coupling rest on a further run, with no atom moved and the spins started along c. All the others leave it out.", "r²SCAN+rVV10 can give a metal moments that are too large, or that the real one lacks, and can choose the wrong order."], "caution": "Some of these results are doubtful; see the notes after them.", "structure": {"cell": {"a": 12.114, "b": 9.205, "c": 8.085}, "sites": [["Y", "4c", 0.0004, 0.25, 0.0382], ["Y", "4c", 0.2129, 0.25, 0.3346], ["Y", "4c", 0.2989, 0.25, 0.8605], ["Y", "8d", 0.0652, 0.0482, 0.6814], ["Zn", "4c", 0.4786, 0.25, 0.0923], ["Bi", "8d", 0.1735, 0.5072, 0.0659]], "relaxed_in": "r²SCAN+rVV10", "starting_structure": "a guess, made by putting other elements into another crystal's structure, and relaxing or resizing it with learned potentials"}, "values": {"magnetic_order": "ferromagnetic", "kind_of_order_is_decided_in_this_method": false, "net_moment_μB_per_formula_unit": 1.0, "magnetisation_T": 0.052, "site_moments_μB": {"Y3": 0.12, "Y4": 0.12, "Zn": -0.05}, "spin_polarisation_at_fermi_level_percent": -33, "with_spin_orbit": {"net_spin_moment_μB_per_formula_unit": 1.0}, "without_it_on_the_same_k_points": {"net_spin_moment_μB_per_formula_unit": 1.0}, "list_of_orders": [{"order": "parallel spins", "energy_meV_per_magnetic_atom": 0}, {"order": "no moments", "energy_meV_per_magnetic_atom": 31}]}, "ground_state": {"method": "r²SCAN+rVV10", "program": "dft", "energy_above_hull_meV_per_atom": 0}, "notes_on_the_results": {"notes": ["A rougher run with slight opposed spins ended close enough in energy to parallel spins that those may not be the lowest, so the kind of order isn't decided.", "By their coarse meshes of k-points, the list's energies can be several meV off.", "The polarisation is averaged over about 0.1 eV, and is negative since it favours the minority spin.", "This is the lowest state found from ten collinear starts. The list's distances and energies, per magnetic atom, are from rougher runs with fewer k-points, on the structure relaxed from parallel spins. With the two compared states relaxed and with the full k-points, the best other state lies 30 meV per magnetic atom higher. One rougher run, whose opposed spins are slight within the atomic spheres, ended 11.3 meV per magnetic atom above parallel spins, and isn't counted among the other states. So parallel spins may lead by less or not at all. The atoms that count as magnetic here are 3/5 of the Y."]}}